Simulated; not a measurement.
{"series": "Paramagnetic pairs with an interstitial H in diamond, at the charge +1", "what_changes": "its partner (a small v is a vacancy)", "about": "These values are gathered from the members' own records, and the series may have further members that aren't given here. A pair of members is compared in the methods that have both. The methods disagree on it if two put it in opposite orders, each by more than any stated margin, and it's otherwise too close to tell if one is within that margin. Signs are counted likewise. A percentage is null where the mean size is within the margin. Agreement between methods doesn't show that they're right.", "quantities": [{"quantity": "the principal hyperfine coupling of ¹³C, for the shell and along the axis where it's largest in HSE06, in MHz", "methods_and_checks": ["These are calculated by DFT in VASP, in HSE06, a dielectric-dependent PBE0, r²SCAN and PBEsol, all at HSE06's static structure, with no spin–orbit coupling. Even in the hybrids, a small isotropic part can be off by tens of per cent or more for that reason, as each record's tests on radicals show. Each cell has one k-point. For the same spin density a coupling goes as 1/S. Against measured couplings, HSE06's median error in size was 7% for nuclei other than transition-metal guests' own, which passed our check, and 39% for those, which missed it: d³ and d⁵ ions were too small, and the d⁷ and d⁸ ions of Co, Ni and Cu too large."], "members": [{"member": "Mg_C, S = 1", "HSE06": 79.3, "DD-PBE0": 73.5, "r²SCAN": 83.0, "PBEsol": 56.8}, {"member": "N_C, S = 1/2", "HSE06": 210.0, "DD-PBE0": 198.0, "r²SCAN": 248.0, "PBEsol": 161.0}], "agreement": {"margin": 1.0, "all methods": {"on_each_member's_sign": {"agree": 2, "disagree": 0}, "on_each_pair's_order": {"agree": 1, "disagree": 0}}, "DD-PBE0 against HSE06": {"on_each_member's_sign": {"agree": 2, "disagree": 0}, "on_each_pair's_order": {"agree": 1, "disagree": 0}, "mean_difference": -8.9, "mean_absolute_difference_as_percent_of_the_mean_size": 6.2, "mean_absolute_difference_in_changes_between_members_as_percent_of_their_mean_size": 4.7}, "r²SCAN against HSE06": {"on_each_member's_sign": {"agree": 2, "disagree": 0}, "on_each_pair's_order": {"agree": 1, "disagree": 0}, "mean_difference": 20.9, "mean_absolute_difference_as_percent_of_the_mean_size": 14.4, "mean_absolute_difference_in_changes_between_members_as_percent_of_their_mean_size": 26.2}, "PBEsol against HSE06": {"on_each_member's_sign": {"agree": 2, "disagree": 0}, "on_each_pair's_order": {"agree": 1, "disagree": 0}, "mean_difference": -35.8, "mean_absolute_difference_as_percent_of_the_mean_size": 24.7, "mean_absolute_difference_in_changes_between_members_as_percent_of_their_mean_size": 20.3}}}]}